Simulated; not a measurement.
{"material": "Immm LiC(101) on Fm-3m CaO(100)", "family": "junctions of semiconductors and insulators", "design": {"substrate": "CaO", "film": "LiC", "fit": 1}, "method": "One abrupt interface between two stoichiometric slabs in vacuum, at 0 K, with the film strained to the substrate. Indices are on the axes of each space group's standard setting. Each crystal was relaxed beforehand in r²SCAN+rVV10 in VASP. The learned potential PET-MAD ranked its faces and endings, and with D3 chose the arrangement, and but for magnetic metals and some other magnets set the film's thinning and inner displacements and each slab's far face, which DFT holds as they are. r²SCAN+rVV10 in our DFT code (PAW, 480 eV, dipole correction) relaxed up to 6 Å on each side of the interface, and the same atoms of each slab alone, for up to three pairs of endings. The values are those of the pair with the highest work of separation less the cost of its two cuts, which is the potential's less what the bare slabs gain in DFT. Band edges are those of the unstrained bulk crystals in HSE06, plus any spin–orbit shift from r²SCAN in VASP, lined up by the atoms' potentials in each slab's middle, and followed to the interface along any field there.", "check_against_measurements": {"summary": "The valence offsets were compared with published measurements on 103 pairs, whatever face was measured, and the conduction offsets on 40, many of them derived from measured gaps. They were 0.91 and 0.93 eV off (root mean square). Half of the valence offsets were within 0.38 eV, but 19 missed by over 1 eV, and the worst by 3.9 eV. Sorted afterwards, those with a face that is said to be made neutral by a partly filled plane, or with a warning of a field, did no better than predicting no change, and those with a gap of over 6 eV were about 1.2 eV off. The work and the dipole are unchecked. About a fifth of the library was added after this comparison: most of its magnets, ordered alloys and semimetals, every crystal of over 24 atoms, and those with Pr, Nd or a noble gas.", "properties": {"valence offset": {"bar": "missed, with a mean error in a change of 0.92 eV, against a bar of 0.35 and 1.76 for predicting no change", "least_change_taken_as_resolved": "0.95 eV"}, "conduction offset": {"bar": "missed, with a mean error in a change of 0.70 eV, against a bar of 0.35 and 1.42 for predicting no change", "least_change_taken_as_resolved": "0.95 eV"}}}, "known_limit": "Our DFT code often warns that a k-mesh, which is shifted off Γ, lacks the crystal's symmetry. For 107 bulk crystals with that warning, the HSE06 gaps were within 0.1 eV of VASP's. Its effect on the slabs is untested.", "warnings": ["Nothing tests how far the two crystals would react in time, or whether this interface could be grown. Other faces, endings or oxygen contents can give very different values."], "caution": "Some of these results are doubtful; see the notes after them.", "substrate": {"formula": "CaO", "space_group": "Fm-3m", "lattice_lengths_A": [4.793, 4.793, 4.793], "face": "(100)", "cells_in_the_ending": 1, "outer_planes_before_relaxing": "CaO, CaO at 2.4 Å", "on_the_relaxed_bare_face": "each element's outermost atom lies at a depth of 0.0 Å for Ca and 0.0 Å for O", "hse06_gap_eV": 5.31, "r2scan_rvv10_gap_without_spin_orbit_coupling_eV": 4.16, "spin_orbit_coupling_included": false, "bare_ionisation_energy_eV": 5.2, "bare_electron_affinity_eV": -0.12}, "film": {"formula": "LiC", "space_group": "Immm", "lattice_lengths_A": [3.582, 4.812, 5.329], "face": "(101)", "cells_in_the_ending": 1, "outer_planes_before_relaxing": "Li, C₂ at 0.7 Å, Li at 1.4 Å, Li at 3.0 Å", "on_the_relaxed_bare_face": "each element's outermost atom lies at a depth of 0.0 Å for Li and 0.5 Å for C", "note": "The lattice lengths are the unstrained crystal's, and the bare levels the strained film's.", "hse06_gap_eV": 4.64, "r2scan_rvv10_gap_without_spin_orbit_coupling_eV": 3.68, "spin_orbit_coupling_included": false, "bare_ionisation_energy_eV": 6.61, "bare_electron_affinity_eV": 1.96}, "fit": "5 cells of LiC(101) on 7 of CaO(100), with [010] along [001], in 80.4 Å² and 252 atoms; the film is strained by +4.5% and −0.4% in the plane and −0.7% along its normal", "values": {"valence_offset_eV": -0.7, "conduction_offset_eV": -1.37, "work_of_separation_J_per_m2": 0.77, "shortest_distance_across_A": 1.88, "interface_dipole_eV": 0.71, "alignment": "staggered (type II), with the lower conduction edge in LiC and the higher valence edge in CaO"}, "standard_errors": {}, "definitions": {"valence_offset_eV": "The film's valence edge less the substrate's.", "conduction_offset_eV": "The film's conduction edge less the substrate's.", "work_of_separation_J_per_m2": "The energy to part the interface into two relaxed slabs, with the film still strained.", "shortest_distance_across_A": "The shortest distance between an atom of the substrate and one of the film.", "interface_dipole_eV": "How far joining raises the film's levels against the substrate's, from where a common vacuum level puts them."}, "search": ["the learned potential PET-MAD, with D3's dispersion, relaxed 32 placings, and has a work of separation of 0.85 J/m² for this one", "CaO ends, before relaxing and in one cell of its face, in CaO, CaO at 2.4 Å", "LiC ends, before relaxing and in one cell of its face, in Li, C₂ at 0.7 Å, Li at 1.4 Å, Li at 3.0 Å"], "other_endings": [], "bonding": "shortest distance across 1.88 Å (Li–O, the film's atom first); contacts within 1.17 times their covalent radii and 0.7 Å of both atoms' shortest: Li–O 6.2 per nm² at 1.88–1.98 Å, C–Ca 6.2 per nm² at 2.70–2.79 Å", "structure": {"cell_A": [[3.389, 3.389, 0.0], [-13.557, 10.168, 0.0], [0.0, 0.0, 51.2]], "symbols": "Ca O Ca O Ca O Ca O Ca O Ca O Ca O Ca O Ca O Ca O Ca O Ca O Ca O Ca O Ca O Ca O Ca O Ca O Ca O Ca O Ca O Ca O Ca O Ca O Ca O Ca O Ca O Ca O Ca O Ca O Ca O Ca O Ca O Ca O Ca O Ca O Ca O Ca O Ca O Ca O Ca O Ca O Ca O Ca O Ca O Ca O Ca O Ca O Ca O Ca O Ca O Ca O Ca O Ca O Ca O Ca O Li C C Li Li C C Li Li C C Li Li C C Li Li C C Li Li C C Li Li C C Li Li C C Li Li C C Li Li C C Li Li C C Li Li C C Li Li C C Li Li C C Li Li C C Li Li C C Li Li C C Li Li C C Li Li C C Li Li C C Li Li C C Li Li C C Li Li C C Li Li C C Li Li C C Li Li C C Li Li C C Li Li C C Li Li C C Li Li C C Li Li C C Li Li C C Li Li C C Li Li C C Li Li C C Li", "substrate_atoms": 112, "positions_from_the_learned_potential_A": [[-8.47, 11.86, 6.79], [-10.17, 10.16, 6.82], [-10.17, 10.17, 9.15], [-8.47, 11.86, 9.16], [-8.47, 11.86, 11.54], [-10.17, 10.17, 11.54], [-10.17, 10.17, 13.94], [-8.47, 11.86, 13.94], [-8.47, 11.86, 16.34], [-10.17, 10.17, 16.34], [-10.17, 10.17, 18.73], [-8.47, 11.86, 18.73], [-8.48, 11.85, 21.09], [-10.18, 10.15, 21.08], [-10.15, 10.11, 23.44], [-8.5, 11.81, 23.33], [-5.08, 8.47, 6.79], [-6.78, 6.78, 6.82], [-6.78, 6.78, 9.15], [-5.08, 8.47, 9.16], [-5.08, 8.47, 11.54], [-6.78, 6.78, 11.54], [-6.78, 6.78, 13.94], [-5.08, 8.47, 13.94], [-5.08, 8.47, 16.34], [-6.78, 6.78, 16.34], [-6.78, 6.78, 18.73], [-5.08, 8.47, 18.73], [-5.05, 8.51, 21.13], [-6.76, 6.83, 21.11], [-6.67, 6.84, 23.51], [-4.99, 8.56, 23.52], [-8.47, 8.47, 6.79], [-6.78, 10.16, 6.82], [-6.78, 10.17, 9.15], [-8.47, 8.47, 9.16], [-8.47, 8.47, 11.54], [-6.78, 10.17, 11.54], [-6.78, 10.17, 13.94], [-8.47, 8.47, 13.94], [-8.47, 8.47, 16.34], [-6.78, 10.17, 16.34], [-6.78, 10.17, 18.73], [-8.47, 8.47, 18.73], [-8.44, 8.49, 21.12], [-6.74, 10.18, 21.13], [-6.75, 10.26, 23.52], [-8.39, 8.53, 23.47], [-1.69, 5.08, 6.79], [-3.39, 3.39, 6.82], [-3.39, 3.39, 9.15], [-1.7, 5.08, 9.16], [-1.69, 5.08, 11.54], [-3.39, 3.39, 11.54], [-3.39, 3.39, 13.94], [-1.69, 5.08, 13.94], [-1.69, 5.08, 16.34], [-3.39, 3.39, 16.34], [-3.39, 3.39, 18.73], [-1.69, 5.08, 18.73], [-1.7, 5.07, 21.13], [-3.39, 3.36, 21.14], [-3.48, 3.43, 23.52], [-1.76, 5.08, 23.48], [-5.08, 5.08, 6.79], [-3.39, 6.78, 6.82], [-3.39, 6.78, 9.15], [-5.08, 5.08, 9.16], [-5.08, 5.08, 11.54], [-3.39, 6.78, 11.54], [-3.39, 6.78, 13.94], [-5.08, 5.08, 13.94], [-5.08, 5.08, 16.34], [-3.39, 6.78, 16.34], [-3.39, 6.78, 18.73], [-5.08, 5.08, 18.73], [-5.07, 5.11, 21.08], [-3.37, 6.81, 21.08], [-3.36, 6.85, 23.44], [-5.03, 5.16, 23.32], [-11.86, 11.86, 6.79], [-10.17, 13.55, 6.82], [-10.17, 13.56, 9.15], [1.69, 1.69, 9.16], [1.69, 1.69, 11.54], [-13.56, 10.17, 11.54], [0.0, 0.0, 13.94], [1.69, 1.69, 13.94], [1.69, 1.69, 16.34], [-13.56, 10.17, 16.34], [0.0, 0.0, 18.73], [1.69, 1.69, 18.73], [1.67, 1.67, 21.15], [3.35, 3.38, 21.13], [-10.18, 13.44, 23.55], [-11.88, 11.75, 23.53], [-1.69, 1.69, 6.79], [-0.0, 3.39, 6.82], [0.0, 3.39, 9.15], [-1.7, 1.69, 9.16], [-1.69, 1.69, 11.54], [0.0, 3.39, 11.54], [0.0, 3.39, 13.94], [-1.69, 1.69, 13.94], [-1.69, 1.69, 16.34], [0.0, 3.39, 16.34], [0.0, 3.39, 18.73], [-1.69, 1.69, 18.73], [-1.72, 1.66, 21.18], [-0.03, 3.36, 21.18], [-0.07, 3.32, 23.59], [-1.77, 1.63, 23.56], [-5.23, 7.22, 44.41], [-7.21, 8.31, 43.94], [-6.33, 9.2, 43.94], [-8.34, 10.32, 43.26], [-6.65, 8.64, 41.68], [-4.61, 9.1, 40.98], [-7.12, 6.6, 40.98], [-5.08, 7.06, 40.29], [-8.14, 10.12, 38.73], [-5.42, 6.51, 38.04], [-4.55, 7.41, 38.04], [-6.57, 8.54, 37.34], [-4.88, 6.86, 35.78], [-6.89, 7.98, 35.09], [-6.03, 8.89, 35.08], [-8.05, 10.02, 34.39], [-6.35, 8.33, 32.83], [-4.3, 8.78, 32.14], [-6.83, 6.3, 32.13], [-4.78, 6.75, 31.44], [-7.93, 9.76, 29.87], [-5.28, 6.0, 29.07], [-4.42, 6.9, 29.18], [-6.46, 7.99, 28.55], [-4.99, 6.09, 26.78], [-7.13, 7.03, 26.15], [-6.48, 8.08, 26.33], [-8.37, 8.64, 25.36], [-9.98, 11.96, 44.41], [1.6, 2.89, 43.94], [2.48, 3.78, 43.94], [0.47, 4.9, 43.26], [2.16, 3.22, 41.68], [-12.74, 10.46, 40.98], [-11.87, 11.34, 40.98], [-9.83, 11.81, 40.29], [0.67, 4.7, 38.73], [-10.16, 11.25, 38.04], [-9.3, 12.16, 38.04], [2.24, 3.12, 37.34], [-9.62, 11.6, 35.78], [1.92, 2.56, 35.09], [2.78, 3.47, 35.08], [0.76, 4.6, 34.39], [2.46, 2.91, 32.83], [-12.44, 10.14, 32.14], [-11.57, 11.04, 32.13], [-9.53, 11.5, 31.44], [1.1, 4.51, 29.91], [-9.77, 11.05, 29.16], [-8.92, 11.96, 29.11], [2.72, 3.01, 28.55], [-9.2, 11.61, 26.77], [2.52, 2.87, 26.37], [0.04, 0.32, 26.2], [-1.83, 1.41, 25.52], [-9.3, 7.9, 44.41], [-11.28, 8.99, 43.94], [-10.4, 9.88, 43.94], [-12.41, 11.0, 43.26], [-10.72, 9.32, 41.68], [-8.68, 9.78, 40.98], [-7.8, 10.67, 40.98], [-9.15, 7.74, 40.29], [-12.21, 10.8, 38.73], [-9.48, 7.18, 38.04], [-8.62, 8.09, 38.04], [-10.64, 9.22, 37.34], [-8.94, 7.53, 35.78], [-10.96, 8.66, 35.09], [-10.1, 9.57, 35.08], [-12.12, 10.7, 34.39], [-10.42, 9.01, 32.83], [-8.37, 9.46, 32.14], [-7.51, 10.37, 32.13], [-8.85, 7.43, 31.44], [-11.81, 10.58, 29.87], [-5.87, 10.08, 29.16], [-8.52, 7.69, 29.22], [-10.28, 9.05, 28.41], [-5.84, 10.11, 27.01], [-10.3, 8.43, 26.19], [-10.24, 9.67, 26.08], [-11.69, 11.28, 25.46], [-1.16, 6.54, 44.41], [-3.14, 7.64, 43.94], [-5.65, 5.13, 43.94], [-7.66, 6.25, 43.26], [-5.98, 4.57, 41.68], [-3.93, 5.03, 40.98], [-3.05, 5.92, 40.98], [-1.01, 6.38, 40.29], [-7.47, 6.06, 38.73], [-1.35, 5.83, 38.04], [-3.88, 3.35, 38.04], [-5.9, 4.48, 37.34], [-0.81, 6.18, 35.78], [-2.83, 7.31, 35.09], [-5.35, 4.82, 35.08], [-7.37, 5.95, 34.39], [-5.67, 4.27, 32.83], [-3.62, 4.71, 32.14], [-2.76, 5.62, 32.13], [-0.72, 6.07, 31.44], [-7.3, 5.57, 29.86], [-1.05, 5.65, 29.23], [-3.44, 3.01, 29.18], [-2.4, 7.34, 28.4], [-3.48, 2.77, 27.02], [-3.08, 7.03, 26.1], [-1.84, 7.16, 26.19], [-4.59, 8.53, 25.47], [-0.49, 2.47, 44.41], [-2.47, 3.57, 43.94], [-1.59, 4.46, 43.94], [-3.59, 5.58, 43.26], [-1.91, 3.89, 41.68], [0.14, 4.36, 40.98], [-2.38, 1.86, 40.98], [-0.34, 2.32, 40.29], [-3.4, 5.38, 38.73], [-0.67, 1.76, 38.04], [0.19, 2.67, 38.04], [-1.83, 3.8, 37.34], [-0.13, 2.11, 35.78], [-2.15, 3.24, 35.09], [-1.28, 4.15, 35.08], [-3.31, 5.28, 34.39], [-1.61, 3.59, 32.83], [0.44, 4.04, 32.14], [1.31, 4.94, 32.13], [-0.04, 2.01, 31.44], [-3.11, 5.07, 29.88], [-0.24, 1.64, 29.26], [0.67, 2.49, 29.23], [-1.38, 3.59, 28.59], [0.52, 2.25, 27.08], [-1.44, 3.36, 26.35], [-0.43, 4.08, 26.23], [-2.0, 5.2, 25.36]], "relaxed_positions_A": [[-8.47, 11.86, 6.79], [-10.17, 10.16, 6.82], [-10.17, 10.17, 9.15], [-8.47, 11.86, 9.16], [-8.47, 11.86, 11.54], [-10.17, 10.17, 11.54], [-10.17, 10.17, 13.94], [-8.47, 11.86, 13.94], [-8.47, 11.86, 16.34], [-10.17, 10.17, 16.34], [-10.17, 10.17, 18.73], [-8.47, 11.86, 18.73], [-8.49, 11.86, 21.09], [-10.18, 10.15, 21.09], [-10.16, 10.12, 23.44], [-8.51, 11.81, 23.33], [-5.08, 8.47, 6.79], [-6.78, 6.78, 6.82], [-6.78, 6.78, 9.15], [-5.08, 8.47, 9.16], [-5.08, 8.47, 11.54], [-6.78, 6.78, 11.54], [-6.78, 6.78, 13.94], [-5.08, 8.47, 13.94], [-5.08, 8.47, 16.34], [-6.78, 6.78, 16.34], [-6.78, 6.78, 18.73], [-5.08, 8.47, 18.73], [-5.06, 8.51, 21.12], [-6.76, 6.83, 21.11], [-6.67, 6.84, 23.5], [-4.99, 8.56, 23.52], [-8.47, 8.47, 6.79], [-6.78, 10.16, 6.82], [-6.78, 10.17, 9.15], [-8.47, 8.47, 9.16], [-8.47, 8.47, 11.54], [-6.78, 10.17, 11.54], [-6.78, 10.17, 13.94], [-8.47, 8.47, 13.94], [-8.47, 8.47, 16.34], [-6.78, 10.17, 16.34], [-6.78, 10.17, 18.73], [-8.47, 8.47, 18.73], [-8.44, 8.49, 21.11], [-6.74, 10.18, 21.14], [-6.76, 10.26, 23.5], [-8.4, 8.54, 23.49], [-1.69, 5.08, 6.79], [-3.39, 3.39, 6.82], [-3.39, 3.39, 9.15], [-1.7, 5.08, 9.16], [-1.69, 5.08, 11.54], [-3.39, 3.39, 11.54], [-3.39, 3.39, 13.94], [-1.69, 5.08, 13.94], [-1.69, 5.08, 16.34], [-3.39, 3.39, 16.34], [-3.39, 3.39, 18.73], [-1.69, 5.08, 18.73], [-1.71, 5.07, 21.13], [-3.39, 3.36, 21.15], [-3.48, 3.42, 23.51], [-1.77, 5.09, 23.5], [-5.08, 5.08, 6.79], [-3.39, 6.78, 6.82], [-3.39, 6.78, 9.15], [-5.08, 5.08, 9.16], [-5.08, 5.08, 11.54], [-3.39, 6.78, 11.54], [-3.39, 6.78, 13.94], [-5.08, 5.08, 13.94], [-5.08, 5.08, 16.34], [-3.39, 6.78, 16.34], [-3.39, 6.78, 18.73], [-5.08, 5.08, 18.73], [-5.07, 5.11, 21.08], [-3.37, 6.81, 21.08], [-3.37, 6.85, 23.44], [-5.04, 5.17, 23.32], [-11.86, 11.86, 6.79], [-10.17, 13.55, 6.82], [-10.17, 13.56, 9.15], [1.69, 1.69, 9.16], [1.69, 1.69, 11.54], [-13.56, 10.17, 11.54], [0.0, 0.0, 13.94], [1.69, 1.69, 13.94], [1.69, 1.69, 16.34], [-13.56, 10.17, 16.34], [0.0, 0.0, 18.73], [1.69, 1.69, 18.73], [1.66, 1.67, 21.14], [3.34, 3.38, 21.13], [-10.19, 13.44, 23.53], [-11.89, 11.75, 23.54], [-1.69, 1.69, 6.79], [-0.0, 3.39, 6.82], [0.0, 3.39, 9.15], [-1.7, 1.69, 9.16], [-1.69, 1.69, 11.54], [0.0, 3.39, 11.54], [0.0, 3.39, 13.94], [-1.69, 1.69, 13.94], [-1.69, 1.69, 16.34], [0.0, 3.39, 16.34], [0.0, 3.39, 18.73], [-1.69, 1.69, 18.73], [-1.72, 1.66, 21.17], [-0.03, 3.36, 21.18], [-0.08, 3.32, 23.58], [-1.78, 1.63, 23.57], [-5.21, 7.21, 44.48], [-7.19, 8.31, 44.0], [-6.31, 9.19, 44.0], [-8.32, 10.31, 43.32], [-6.63, 8.63, 41.74], [-4.59, 9.09, 41.04], [-7.1, 6.59, 41.04], [-5.06, 7.05, 40.35], [-8.12, 10.12, 38.79], [-5.39, 6.5, 38.1], [-4.53, 7.41, 38.1], [-6.55, 8.54, 37.4], [-4.85, 6.85, 35.84], [-6.87, 7.98, 35.15], [-6.01, 8.88, 35.15], [-8.03, 10.01, 34.45], [-6.33, 8.32, 32.89], [-4.28, 8.77, 32.2], [-6.81, 6.29, 32.19], [-4.76, 6.74, 31.5], [-7.92, 9.74, 29.92], [-5.25, 6.01, 29.12], [-4.38, 6.91, 29.22], [-6.43, 7.99, 28.61], [-4.97, 6.11, 26.78], [-7.16, 7.03, 26.17], [-6.46, 8.05, 26.36], [-8.38, 8.64, 25.36], [-9.95, 11.96, 44.48], [1.62, 2.88, 44.0], [2.5, 3.77, 44.0], [0.5, 4.89, 43.32], [2.18, 3.21, 41.74], [-12.72, 10.45, 41.04], [-11.84, 11.34, 41.04], [-9.8, 11.8, 40.35], [0.69, 4.69, 38.79], [-10.14, 11.24, 38.1], [-9.28, 12.15, 38.1], [2.26, 3.11, 37.4], [-9.6, 11.59, 35.84], [1.94, 2.55, 35.15], [2.81, 3.46, 35.15], [0.78, 4.59, 34.45], [2.48, 2.9, 32.89], [-12.41, 10.13, 32.2], [-11.55, 11.04, 32.19], [-9.5, 11.49, 31.5], [1.11, 4.49, 29.96], [-9.78, 11.02, 29.19], [-8.92, 11.93, 29.17], [2.73, 2.98, 28.61], [-9.2, 11.6, 26.77], [2.5, 2.86, 26.38], [0.03, 0.31, 26.23], [-1.84, 1.41, 25.53], [-9.28, 7.89, 44.48], [-11.26, 8.98, 44.0], [-10.38, 9.87, 44.0], [-12.38, 10.99, 43.32], [-10.7, 9.31, 41.74], [-8.65, 9.77, 41.04], [-7.78, 10.66, 41.04], [-9.13, 7.73, 40.35], [-12.19, 10.79, 38.79], [-9.46, 7.18, 38.1], [-8.6, 8.08, 38.1], [-10.62, 9.21, 37.4], [-8.92, 7.53, 35.84], [-10.94, 8.65, 35.15], [-10.07, 9.56, 35.15], [-12.1, 10.69, 34.45], [-10.4, 9.0, 32.89], [-8.35, 9.45, 32.2], [-7.48, 10.36, 32.19], [-8.83, 7.42, 31.5], [-11.79, 10.54, 29.92], [-5.87, 10.08, 29.22], [-8.5, 7.68, 29.28], [-10.28, 9.02, 28.45], [-5.85, 10.1, 27.05], [-10.33, 8.41, 26.22], [-10.26, 9.66, 26.1], [-11.72, 11.28, 25.46], [-1.14, 6.53, 44.48], [-3.12, 7.63, 44.0], [-5.63, 5.13, 44.0], [-7.64, 6.25, 43.32], [-5.95, 4.56, 41.74], [-3.91, 5.03, 41.04], [-3.03, 5.91, 41.04], [-0.99, 6.38, 40.35], [-7.44, 6.05, 38.79], [-1.33, 5.82, 38.1], [-3.85, 3.34, 38.1], [-5.87, 4.47, 37.4], [-0.79, 6.17, 35.84], [-2.8, 7.3, 35.15], [-5.33, 4.82, 35.15], [-7.35, 5.95, 34.45], [-5.65, 4.26, 32.89], [-3.6, 4.71, 32.2], [-2.74, 5.61, 32.19], [-0.69, 6.07, 31.5], [-7.27, 5.57, 29.9], [-1.02, 5.64, 29.27], [-3.42, 3.03, 29.24], [-2.37, 7.36, 28.45], [-3.46, 2.77, 27.06], [-3.05, 7.09, 26.12], [-1.81, 7.19, 26.22], [-4.61, 8.54, 25.46], [-0.46, 2.47, 44.48], [-2.44, 3.56, 44.0], [-1.56, 4.45, 44.0], [-3.57, 5.57, 43.32], [-1.89, 3.89, 41.74], [0.16, 4.35, 41.04], [-2.35, 1.85, 41.04], [-0.31, 2.31, 40.35], [-3.38, 5.37, 38.79], [-0.65, 1.75, 38.1], [0.21, 2.66, 38.1], [-1.81, 3.79, 37.4], [-0.11, 2.1, 35.84], [-2.13, 3.23, 35.15], [-1.26, 4.14, 35.15], [-3.28, 5.27, 34.45], [-1.58, 3.58, 32.89], [0.47, 4.03, 32.2], [1.33, 4.94, 32.19], [-0.01, 2.0, 31.5], [-3.09, 5.07, 29.94], [-0.23, 1.61, 29.3], [0.67, 2.48, 29.29], [-1.37, 3.6, 28.65], [0.52, 2.23, 27.12], [-1.42, 3.35, 26.38], [-0.42, 4.09, 26.24], [-1.99, 5.21, 25.37]], "largest_force_eV_per_A": 0.074}, "notes_on_the_results": {"warnings": ["The joined cell has rearranged, moving an atom of Li in LiC by 1.3 Å, and another search could end elsewhere."]}, "run_times": ["structure search with the learned potential PET-MAD and D3 (252 atoms): 706 s on 16 vCPUs (AMD EPYC).", "r²SCAN+rVV10 potentials and edges of a bulk crystal in our DFT code, 2 runs (2 to 4 atoms): 4 to 5 s each on 16 vCPUs (AMD EPYC).", "HSE06 band edges of a bulk crystal in our DFT code, 2 runs (2 to 4 atoms): 4 to 9 s each on 16 vCPUs (AMD EPYC).", "r²SCAN+rVV10 relaxation of a slab in our DFT code, 3 runs (112 to 252 atoms): 87 to 832 s each on 16 vCPUs (Intel Xeon).", "r²SCAN+rVV10 single point of a slab in our DFT code, 3 runs (112 to 252 atoms): 73 to 439 s each on 16 vCPUs (Intel Xeon)."]}